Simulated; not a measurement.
{"material": "Pnma LaLuO₃(001) on P6₃22 CaTa₄O₁₁(10-12)", "family": "junctions of semiconductors and insulators", "design": {"substrate": "CaTa4O11", "film": "LaLuO3", "fit": 1}, "method": "One abrupt interface between two stoichiometric slabs in vacuum, at 0 K, with the film strained to the substrate. Indices are on the axes of each space group's standard setting. Each crystal was relaxed beforehand in r²SCAN+rVV10 in VASP. The learned potential PET-MAD ranked its faces and endings, and with D3 chose the arrangement, and but for magnetic metals and some other magnets set the film's thinning and inner displacements and each slab's far face, which DFT holds as they are. r²SCAN+rVV10 in our DFT code (PAW, 480 eV, dipole correction) relaxed up to 6 Å on each side of the interface, and the same atoms of each slab alone, for up to three pairs of endings. The values are those of the pair with the highest work of separation less the cost of its two cuts, which is the potential's less what the bare slabs gain in DFT. Band edges are those of the unstrained bulk crystals in HSE06, plus any spin–orbit shift from r²SCAN in VASP, lined up by the atoms' potentials in each slab's middle, and followed to the interface along any field there.", "check_against_measurements": {"summary": "The valence offsets were compared with published measurements on 103 pairs, whatever face was measured, and the conduction offsets on 40, many of them derived from measured gaps. They were 0.91 and 0.93 eV off (root mean square). Half of the valence offsets were within 0.38 eV, but 19 missed by over 1 eV, and the worst by 3.9 eV. Sorted afterwards, those with a face that is said to be made neutral by a partly filled plane, or with a warning of a field, did no better than predicting no change, and those with a gap of over 6 eV were about 1.2 eV off. The work and the dipole are unchecked. About a fifth of the library was added after this comparison: most of its magnets, ordered alloys and semimetals, every crystal of over 24 atoms, and those with Pr, Nd or a noble gas.", "properties": {"valence offset": {"bar": "missed, with a mean error in a change of 0.92 eV, against a bar of 0.35 and 1.76 for predicting no change", "least_change_taken_as_resolved": "0.95 eV"}, "conduction offset": {"bar": "missed, with a mean error in a change of 0.70 eV, against a bar of 0.35 and 1.42 for predicting no change", "least_change_taken_as_resolved": "0.95 eV"}}}, "known_limit": "Where our DFT code holds a lanthanide's 4f shell in the core, it uses pslibrary's PAW files with an added f projector. That projector was set by agreement with VASP, so a repeat in VASP isn't wholly independent.", "warnings": ["The 4f electrons of Lu are held in the core, as for a trivalent atom, by pslibrary's PAW files with an added f projector that was set by agreement with VASP.", "Only those faces of CaTa₄O₁₁ that have small cells were tried, so it may have one of lower energy.", "Nothing tests how far the two crystals would react in time, or whether this interface could be grown. Other faces, endings or oxygen contents can give very different values."], "caution": "Some of these results are doubtful; see the notes after them.", "substrate": {"formula": "CaTa4O11", "space_group": "P6_322", "lattice_lengths_A": [6.202, 6.202, 12.276], "face": "(10-12)", "cells_in_the_ending": 1, "outer_planes_before_relaxing": "Ta₂O₂, O₆ at 0.6 Å, CaTaO at 1.0 Å, Ta₂O₃ at 1.6 Å", "on_the_relaxed_bare_face": "each element's outermost atom lies at a depth of 0.0 Å for O, 0.8 Å for Ta and 1.2 Å for Ca", "hse06_gap_eV": 4.95, "r2scan_rvv10_gap_without_spin_orbit_coupling_eV": 4.12, "spin_orbit_coupling_included": true, "bare_ionisation_energy_eV": 7.99, "bare_electron_affinity_eV": 3.03}, "film": {"formula": "LaLuO3", "space_group": "Pnma", "lattice_lengths_A": [5.956, 8.295, 5.778], "face": "(001)", "cells_in_the_ending": 1, "outer_planes_before_relaxing": "O₂, O at 0.5 Å, La₂Lu₂ at 1.1 Å, O at 1.8 Å", "on_the_relaxed_bare_face": "each element's outermost atom lies at a depth of 0.0 Å for O, 0.4 Å for La and 0.8 Å for Lu", "note": "The lattice lengths are the unstrained crystal's, and the bare levels the strained film's.", "hse06_gap_eV": 6.56, "r2scan_rvv10_gap_without_spin_orbit_coupling_eV": 5.11, "spin_orbit_coupling_included": true, "bare_ionisation_energy_eV": 6.01, "bare_electron_affinity_eV": -0.55}, "fit": "2 cells of LaLuO₃(001) on 1 of CaTa₄O₁₁(10-12), with [100] along [1-210], in 101.2 Å² and 300 atoms; the film is strained by +4.1% and −1.7% in the plane and −1.0% along its normal", "values": {"valence_offset_eV": 0.29, "conduction_offset_eV": 1.9, "work_of_separation_J_per_m2": 2.04, "shortest_distance_across_A": 1.97, "interface_dipole_eV": -1.69, "alignment": "staggered (type II), with the lower conduction edge in CaTa₄O₁₁ and the higher valence edge in LaLuO₃"}, "standard_errors": {}, "definitions": {"valence_offset_eV": "The film's valence edge less the substrate's.", "conduction_offset_eV": "The film's conduction edge less the substrate's.", "work_of_separation_J_per_m2": "The energy to part the interface into two relaxed slabs, with the film still strained.", "shortest_distance_across_A": "The shortest distance between an atom of the substrate and one of the film.", "interface_dipole_eV": "How far joining raises the film's levels against the substrate's, from where a common vacuum level puts them."}, "search": ["the learned potential PET-MAD, with D3's dispersion, relaxed 32 placings, and has a work of separation of 2.06 J/m² for this one", "CaTa₄O₁₁ ends, before relaxing and in one cell of its face, in Ta₂O₂, O₆ at 0.6 Å, CaTaO at 1.0 Å, Ta₂O₃ at 1.6 Å", "LaLuO₃ ends, before relaxing and in one cell of its face, in O₂, O at 0.5 Å, La₂Lu₂ at 1.1 Å, O at 1.8 Å"], "other_endings": [], "bonding": "shortest distance across 1.97 Å (O–Ta, the film's atom first); contacts within 1.17 times their covalent radii and 0.7 Å of both atoms' shortest: O–Ta 4.9 per nm² at 1.97–2.23 Å, Lu–O 4.9 per nm² at 2.26–2.81 Å, La–O 6.9 per nm² at 2.43–2.90 Å", "structure": {"cell_A": [[6.202, 0.0, 0.0], [0.0, 16.313, 0.0], [0.0, 0.0, 53.76]], "symbols": "O O Ta Ta O O O O O O Ca Ta O O Ta Ta O O O O Ca Ta O O O O O O Ta Ta O O O O Ta Ta O O O O O O Ca Ta O O Ta Ta O O O O Ca Ta O O O O O O Ta Ta O O O O Ta Ta O O O O O O Ca Ta O O Ta Ta O O O O Ca Ta O O O O O O Ta Ta O O O O Ta Ta O O O O O O Ca Ta O O Ta Ta O O O O Ca Ta O O O O O O Ta Ta O O O O Ta Ta O O O O O O Ca Ta O O Ta Ta O O O O Ca Ta O O O O O O Ta Ta O O O O O La Lu Lu La O O O O O O La Lu Lu La O O O O O O La Lu Lu La O O O O O O La Lu Lu La O O O O O O La Lu Lu La O O O O O O La Lu Lu La O O O O O O La Lu Lu La O O O O O O La Lu Lu La O O O O O O La Lu Lu La O O O O O O La Lu Lu La O O O O O O La Lu Lu La O O O O O O La Lu Lu La O O O O O O La Lu Lu La O O O O O O La Lu Lu La O O O", "substrate_atoms": 160, "positions_from_the_learned_potential_A": [[3.52, 1.74, 7.32], [0.89, 11.97, 7.46], [5.05, 0.98, 8.0], [4.06, 9.02, 7.97], [1.58, 6.74, 7.74], [5.7, 9.68, 7.45], [2.38, 3.98, 7.8], [1.93, 14.85, 7.87], [2.39, 9.68, 7.47], [0.6, 1.58, 7.54], [6.18, 13.73, 8.43], [2.89, 5.69, 8.4], [4.28, 7.17, 8.14], [4.72, 15.5, 8.28], [2.03, 2.24, 8.67], [0.97, 10.57, 8.53], [5.04, 1.66, 9.64], [4.06, 9.75, 9.59], [4.72, 4.85, 9.1], [3.99, 13.25, 9.36], [0.07, 6.83, 9.59], [2.9, 14.9, 9.37], [0.77, 3.16, 9.88], [2.21, 11.35, 9.92], [2.14, 5.8, 10.1], [2.45, 0.59, 9.61], [6.0, 11.69, 9.83], [1.39, 14.0, 10.22], [4.12, 11.6, 10.46], [5.05, 3.53, 10.43], [0.52, 9.09, 10.24], [3.1, 3.09, 10.3], [0.02, 4.86, 11.32], [3.63, 15.09, 11.43], [1.98, 4.36, 11.5], [1.06, 12.55, 11.48], [4.66, 10.33, 11.86], [3.06, 12.35, 11.92], [5.6, 7.31, 11.86], [5.12, 2.34, 12.02], [5.41, 12.98, 11.87], [3.88, 4.76, 11.9], [3.16, 0.92, 12.22], [0.02, 9.19, 12.14], [1.0, 10.89, 12.44], [1.59, 2.92, 12.66], [5.33, 5.7, 12.93], [3.97, 13.86, 12.93], [1.57, 5.7, 12.93], [1.54, 13.86, 12.93], [1.59, 8.48, 13.19], [1.0, 0.51, 13.41], [3.1, 10.37, 13.6], [0.0, 2.21, 13.6], [3.87, 6.58, 13.93], [5.43, 14.73, 13.93], [5.2, 9.15, 13.96], [5.61, 4.07, 13.97], [3.1, 15.36, 13.99], [4.61, 1.19, 14.18], [1.12, 15.13, 14.38], [1.99, 6.97, 14.38], [3.69, 12.61, 14.41], [6.2, 6.56, 14.56], [3.1, 8.38, 15.34], [0.59, 2.33, 15.49], [5.09, 7.97, 15.51], [4.22, 16.12, 15.51], [1.51, 13.75, 15.71], [0.0, 15.89, 15.9], [2.51, 10.87, 15.93], [2.1, 5.79, 15.93], [2.33, 0.21, 15.97], [0.77, 8.36, 15.97], [6.2, 4.57, 16.29], [3.1, 12.73, 16.29], [4.1, 14.43, 16.49], [4.69, 6.46, 16.71], [2.23, 9.24, 16.97], [0.87, 1.08, 16.97], [4.67, 9.24, 16.97], [4.64, 1.08, 16.97], [4.69, 12.01, 17.23], [4.1, 4.05, 17.45], [0.0, 13.91, 17.64], [3.1, 5.75, 17.64], [0.77, 10.11, 17.97], [2.33, 1.96, 17.97], [2.1, 12.69, 18.0], [2.51, 7.6, 18.01], [6.2, 2.58, 18.03], [1.51, 4.73, 18.22], [4.22, 2.35, 18.42], [5.09, 10.51, 18.42], [0.59, 16.14, 18.45], [3.1, 10.1, 18.6], [0.0, 11.92, 19.38], [3.69, 5.87, 19.53], [1.99, 11.5, 19.56], [1.12, 3.35, 19.56], [4.61, 0.97, 19.75], [3.1, 3.12, 19.94], [5.61, 14.41, 19.97], [5.2, 9.32, 19.98], [5.43, 3.74, 20.01], [3.87, 11.9, 20.01], [3.1, 8.11, 20.34], [6.2, 16.26, 20.34], [1.0, 1.65, 20.53], [1.59, 10.0, 20.75], [5.33, 12.78, 21.01], [3.97, 4.62, 21.01], [1.57, 12.78, 21.01], [1.54, 4.62, 21.01], [1.59, 15.55, 21.27], [1.02, 7.58, 21.41], [3.11, 1.24, 21.67], [0.04, 9.28, 21.69], [3.86, 13.63, 22.11], [5.44, 5.49, 21.98], [5.15, 16.21, 22.03], [5.62, 11.15, 22.05], [3.09, 6.16, 22.15], [4.62, 8.28, 22.26], [1.08, 5.91, 22.36], [1.95, 14.07, 22.46], [3.65, 3.42, 22.47], [0.0, 13.61, 22.68], [3.03, 15.42, 23.47], [0.66, 9.36, 23.51], [5.05, 15.04, 23.56], [4.24, 6.98, 23.63], [1.53, 4.56, 23.75], [0.09, 6.73, 23.93], [2.46, 1.72, 24.0], [2.05, 12.96, 24.19], [2.53, 7.57, 24.27], [0.68, 15.55, 24.04], [6.19, 11.56, 24.26], [3.08, 3.6, 24.46], [4.15, 5.26, 24.58], [4.86, 13.63, 25.0], [2.18, 0.15, 25.05], [0.91, 8.16, 25.19], [4.51, 0.0, 24.96], [4.89, 8.26, 25.06], [4.84, 2.78, 24.89], [3.94, 11.19, 25.22], [0.06, 4.63, 25.4], [3.15, 13.02, 25.76], [0.67, 1.06, 25.91], [2.62, 8.91, 26.65], [2.33, 3.67, 26.21], [2.21, 14.79, 26.22], [0.28, 9.86, 25.98], [1.99, 12.13, 26.96], [4.39, 9.65, 26.34], [5.01, 1.39, 26.22], [0.7, 6.76, 26.47], [3.09, 0.98, 26.71], [1.09, 12.13, 46.44], [1.09, 15.81, 46.44], [2.85, 9.9, 46.08], [6.13, 13.98, 45.74], [3.06, 16.02, 45.6], [3.06, 11.93, 45.6], [0.4, 9.9, 45.89], [3.69, 13.97, 45.34], [5.13, 11.41, 44.59], [5.13, 8.38, 44.59], [2.23, 11.63, 43.71], [2.23, 8.16, 43.72], [0.54, 13.98, 43.53], [3.72, 9.89, 42.94], [0.2, 16.03, 42.84], [0.2, 11.93, 42.84], [2.96, 13.98, 42.71], [6.11, 9.9, 42.12], [4.57, 12.47, 41.69], [4.57, 15.48, 41.69], [1.43, 12.45, 41.06], [1.43, 15.5, 41.06], [2.99, 9.9, 40.65], [6.07, 13.98, 40.04], [3.31, 16.01, 39.96], [3.31, 11.94, 39.96], [0.56, 9.9, 39.87], [3.63, 13.98, 39.26], [5.19, 11.42, 38.85], [5.19, 8.37, 38.85], [2.09, 11.43, 38.2], [2.09, 8.37, 38.2], [0.53, 13.98, 37.79], [3.66, 9.9, 37.19], [0.21, 16.01, 37.1], [0.21, 11.94, 37.1], [2.96, 13.97, 37.01], [6.09, 9.9, 36.4], [4.54, 12.45, 35.99], [4.54, 15.5, 36.0], [1.43, 12.45, 35.34], [1.43, 15.5, 35.34], [2.99, 9.9, 34.93], [6.07, 13.98, 34.33], [3.31, 16.01, 34.24], [3.31, 11.94, 34.24], [0.56, 9.9, 34.15], [3.63, 13.98, 33.54], [5.19, 11.42, 33.14], [5.19, 8.37, 33.14], [2.02, 11.46, 32.51], [2.03, 8.39, 32.54], [0.49, 13.99, 32.1], [3.66, 9.91, 31.54], [0.12, 15.95, 31.3], [0.14, 11.98, 31.34], [2.86, 14.04, 31.38], [6.05, 9.93, 30.68], [4.3, 12.35, 30.59], [4.35, 15.6, 30.4], [1.27, 12.53, 29.53], [1.43, 15.52, 29.38], [2.88, 9.93, 29.36], [0.32, 14.02, 27.85], [3.47, 15.86, 28.44], [3.36, 11.97, 28.77], [0.68, 10.04, 28.43], [4.09, 13.78, 27.71], [4.92, 11.11, 27.62], [5.1, 8.51, 27.81], [1.09, 3.98, 46.44], [1.09, 7.66, 46.44], [2.85, 1.74, 46.08], [6.13, 5.82, 45.74], [3.06, 7.87, 45.6], [3.06, 3.77, 45.6], [0.4, 1.74, 45.89], [3.69, 5.82, 45.34], [5.13, 3.26, 44.59], [5.13, 0.22, 44.59], [2.23, 3.47, 43.71], [2.23, 0.01, 43.72], [0.54, 5.82, 43.53], [3.72, 1.74, 42.94], [0.2, 7.87, 42.84], [0.2, 3.77, 42.84], [2.96, 5.82, 42.71], [6.11, 1.74, 42.12], [4.57, 4.31, 41.69], [4.57, 7.33, 41.69], [1.43, 4.29, 41.06], [1.43, 7.35, 41.06], [2.99, 1.74, 40.65], [6.07, 5.82, 40.04], [3.31, 7.86, 39.96], [3.31, 3.78, 39.96], [0.56, 1.74, 39.87], [3.63, 5.82, 39.26], [5.19, 3.27, 38.85], [5.19, 0.21, 38.85], [2.09, 3.27, 38.2], [2.09, 0.21, 38.2], [0.53, 5.82, 37.79], [3.66, 1.74, 37.19], [0.21, 7.86, 37.1], [0.21, 3.78, 37.1], [2.96, 5.82, 37.01], [6.09, 1.74, 36.4], [4.54, 4.29, 35.99], [4.54, 7.34, 36.0], [1.43, 4.29, 35.34], [1.43, 7.35, 35.34], [2.99, 1.74, 34.93], [6.07, 5.82, 34.33], [3.31, 7.86, 34.24], [3.31, 3.78, 34.24], [0.56, 1.74, 34.15], [3.63, 5.82, 33.54], [5.19, 3.27, 33.14], [5.19, 0.21, 33.14], [2.09, 3.32, 32.45], [2.06, 0.14, 32.46], [0.52, 5.82, 32.03], [3.69, 1.72, 31.44], [0.19, 7.9, 31.39], [0.18, 3.79, 31.33], [2.97, 5.71, 31.27], [6.16, 1.71, 30.73], [4.47, 4.15, 30.27], [4.45, 7.36, 30.38], [1.4, 4.17, 29.44], [1.35, 7.43, 29.6], [3.08, 1.7, 29.25], [6.04, 6.01, 28.58], [3.23, 7.8, 28.58], [3.37, 3.78, 28.32], [0.86, 1.72, 28.61], [3.81, 5.82, 28.06], [5.28, 2.97, 27.44], [5.43, 0.11, 27.76]], "relaxed_positions_A": [[3.52, 1.74, 7.32], [0.89, 11.97, 7.46], [5.05, 0.98, 8.0], [4.06, 9.02, 7.97], [1.58, 6.74, 7.74], [5.7, 9.68, 7.45], [2.38, 3.98, 7.8], [1.93, 14.85, 7.87], [2.39, 9.68, 7.47], [0.6, 1.58, 7.54], [6.18, 13.73, 8.43], [2.89, 5.69, 8.4], [4.28, 7.17, 8.14], [4.72, 15.5, 8.28], [2.03, 2.24, 8.67], [0.97, 10.57, 8.53], [5.04, 1.66, 9.64], [4.06, 9.75, 9.59], [4.72, 4.85, 9.1], [3.99, 13.25, 9.36], [0.07, 6.83, 9.59], [2.9, 14.9, 9.37], [0.77, 3.16, 9.88], [2.21, 11.35, 9.92], [2.14, 5.8, 10.1], [2.45, 0.59, 9.61], [6.0, 11.69, 9.83], [1.39, 14.0, 10.22], [4.12, 11.6, 10.46], [5.05, 3.53, 10.43], [0.52, 9.09, 10.24], [3.1, 3.09, 10.3], [0.02, 4.86, 11.32], [3.63, 15.09, 11.43], [1.98, 4.36, 11.5], [1.06, 12.55, 11.48], [4.66, 10.33, 11.86], [3.06, 12.35, 11.92], [5.6, 7.31, 11.86], [5.12, 2.34, 12.02], [5.41, 12.98, 11.87], [3.88, 4.76, 11.9], [3.16, 0.92, 12.22], [0.02, 9.19, 12.14], [1.0, 10.89, 12.44], [1.59, 2.92, 12.66], [5.33, 5.7, 12.93], [3.97, 13.86, 12.93], [1.57, 5.7, 12.93], [1.54, 13.86, 12.93], [1.59, 8.48, 13.19], [1.0, 0.51, 13.41], [3.1, 10.37, 13.6], [0.0, 2.21, 13.6], [3.87, 6.58, 13.93], [5.43, 14.73, 13.93], [5.2, 9.15, 13.96], [5.61, 4.07, 13.97], [3.1, 15.36, 13.99], [4.61, 1.19, 14.18], [1.12, 15.13, 14.38], [1.99, 6.97, 14.38], [3.69, 12.61, 14.41], [6.2, 6.56, 14.56], [3.1, 8.38, 15.34], [0.59, 2.33, 15.49], [5.09, 7.97, 15.51], [4.22, 16.12, 15.51], [1.51, 13.75, 15.71], [0.0, 15.89, 15.9], [2.51, 10.87, 15.93], [2.1, 5.79, 15.93], [2.33, 0.21, 15.97], [0.77, 8.36, 15.97], [6.2, 4.57, 16.29], [3.1, 12.73, 16.29], [4.1, 14.43, 16.49], [4.69, 6.46, 16.71], [2.23, 9.24, 16.97], [0.87, 1.08, 16.97], [4.67, 9.24, 16.97], [4.64, 1.08, 16.97], [4.69, 12.01, 17.23], [4.1, 4.05, 17.45], [0.0, 13.91, 17.64], [3.1, 5.75, 17.64], [0.77, 10.11, 17.97], [2.33, 1.96, 17.97], [2.1, 12.69, 18.0], [2.51, 7.6, 18.01], [6.2, 2.58, 18.03], [1.51, 4.73, 18.22], [4.22, 2.35, 18.42], [5.09, 10.51, 18.42], [0.59, 16.14, 18.45], [3.1, 10.1, 18.6], [0.0, 11.92, 19.38], [3.69, 5.87, 19.53], [1.99, 11.5, 19.56], [1.12, 3.35, 19.56], [4.61, 0.97, 19.75], [3.1, 3.12, 19.94], [5.61, 14.41, 19.97], [5.2, 9.32, 19.98], [5.43, 3.74, 20.01], [3.87, 11.9, 20.01], [3.1, 8.11, 20.34], [6.2, 16.26, 20.34], [1.0, 1.65, 20.53], [1.59, 10.0, 20.75], [5.33, 12.78, 21.01], [3.97, 4.62, 21.01], [1.57, 12.78, 21.01], [1.54, 4.62, 21.01], [1.59, 15.55, 21.27], [1.02, 7.57, 21.41], [3.11, 1.23, 21.7], [0.04, 9.27, 21.71], [3.87, 13.64, 22.1], [5.45, 5.5, 21.98], [5.16, 16.21, 22.02], [5.62, 11.15, 22.04], [3.1, 6.15, 22.14], [4.62, 8.28, 22.26], [1.09, 5.91, 22.38], [1.95, 14.08, 22.48], [3.66, 3.43, 22.46], [0.0, 13.6, 22.67], [3.03, 15.45, 23.45], [0.68, 9.36, 23.51], [5.04, 15.03, 23.56], [4.24, 6.96, 23.63], [1.53, 4.54, 23.76], [0.09, 6.72, 23.93], [2.45, 1.73, 24.01], [2.06, 12.98, 24.19], [2.52, 7.54, 24.25], [0.69, 15.53, 24.02], [6.21, 11.56, 24.27], [3.09, 3.58, 24.47], [4.15, 5.26, 24.57], [4.85, 13.63, 24.98], [2.17, 0.14, 25.06], [0.92, 8.15, 25.2], [4.5, 0.02, 24.94], [4.89, 8.25, 25.04], [4.84, 2.76, 24.87], [3.92, 11.19, 25.23], [0.05, 4.61, 25.41], [3.15, 13.01, 25.79], [0.67, 1.05, 25.9], [2.61, 8.88, 26.63], [2.37, 3.66, 26.22], [2.19, 14.78, 26.21], [0.26, 9.85, 25.97], [1.96, 12.12, 26.97], [4.38, 9.64, 26.34], [5.0, 1.38, 26.23], [0.68, 6.74, 26.46], [3.09, 0.95, 26.71], [1.1, 12.12, 46.44], [1.1, 15.8, 46.44], [2.86, 9.88, 46.08], [6.14, 13.96, 45.73], [3.07, 16.01, 45.59], [3.07, 11.91, 45.59], [0.41, 9.88, 45.88], [3.7, 13.96, 45.33], [5.14, 11.4, 44.58], [5.14, 8.36, 44.58], [2.24, 11.62, 43.71], [2.24, 8.15, 43.71], [0.55, 13.96, 43.52], [3.73, 9.88, 42.93], [0.21, 16.01, 42.83], [0.21, 11.91, 42.83], [2.97, 13.96, 42.7], [6.12, 9.88, 42.12], [4.58, 12.46, 41.68], [4.58, 15.47, 41.69], [1.44, 12.43, 41.05], [1.44, 15.49, 41.05], [3.0, 9.88, 40.64], [6.08, 13.96, 40.04], [3.32, 16.0, 39.95], [3.32, 11.92, 39.95], [0.57, 9.88, 39.86], [3.64, 13.96, 39.25], [5.2, 11.41, 38.85], [5.2, 8.35, 38.85], [2.1, 11.41, 38.19], [2.1, 8.36, 38.19], [0.54, 13.96, 37.78], [3.67, 9.88, 37.18], [0.22, 16.0, 37.09], [0.22, 11.92, 37.09], [2.97, 13.96, 37.0], [6.1, 9.88, 36.4], [4.55, 12.43, 35.99], [4.55, 15.49, 35.99], [1.44, 12.43, 35.33], [1.44, 15.49, 35.33], [3.0, 9.88, 34.92], [6.08, 13.96, 34.32], [3.32, 16.0, 34.23], [3.32, 11.92, 34.23], [0.57, 9.88, 34.14], [3.64, 13.96, 33.54], [5.2, 11.41, 33.13], [5.2, 8.35, 33.13], [2.04, 11.46, 32.51], [2.05, 8.34, 32.52], [0.5, 13.98, 32.07], [3.67, 9.89, 31.53], [0.13, 15.93, 31.31], [0.15, 11.97, 31.35], [2.89, 14.02, 31.38], [6.08, 9.92, 30.7], [4.35, 12.33, 30.54], [4.39, 15.59, 30.36], [1.31, 12.52, 29.55], [1.45, 15.51, 29.37], [2.89, 9.91, 29.33], [0.32, 13.98, 27.9], [3.48, 15.87, 28.45], [3.35, 11.94, 28.77], [0.66, 10.0, 28.45], [4.06, 13.76, 27.68], [4.91, 11.1, 27.61], [5.07, 8.5, 27.8], [1.1, 3.96, 46.44], [1.1, 7.64, 46.44], [2.86, 1.72, 46.08], [6.14, 5.8, 45.73], [3.07, 7.85, 45.59], [3.07, 3.75, 45.59], [0.41, 1.72, 45.88], [3.7, 5.8, 45.33], [5.14, 3.24, 44.58], [5.14, 0.21, 44.58], [2.24, 3.46, 43.71], [2.24, -0.01, 43.71], [0.55, 5.8, 43.52], [3.73, 1.72, 42.93], [0.21, 7.85, 42.83], [0.21, 3.75, 42.83], [2.97, 5.8, 42.7], [6.12, 1.73, 42.12], [4.58, 4.3, 41.68], [4.58, 7.31, 41.69], [1.44, 4.27, 41.05], [1.44, 7.33, 41.05], [3.0, 1.73, 40.64], [6.08, 5.8, 40.04], [3.32, 7.84, 39.95], [3.32, 3.77, 39.95], [0.57, 1.73, 39.86], [3.64, 5.8, 39.25], [5.2, 3.25, 38.85], [5.2, 0.2, 38.85], [2.1, 3.26, 38.19], [2.1, 0.2, 38.19], [0.54, 5.8, 37.78], [3.67, 1.72, 37.18], [0.22, 7.84, 37.09], [0.22, 3.76, 37.09], [2.97, 5.8, 37.0], [6.1, 1.73, 36.4], [4.55, 4.28, 35.99], [4.55, 7.33, 35.99], [1.44, 4.27, 35.33], [1.44, 7.33, 35.33], [3.0, 1.73, 34.92], [6.08, 5.8, 34.32], [3.32, 7.84, 34.23], [3.32, 3.77, 34.23], [0.57, 1.73, 34.14], [3.64, 5.8, 33.54], [5.2, 3.25, 33.13], [5.2, 0.2, 33.13], [2.1, 3.32, 32.45], [2.08, 0.11, 32.45], [0.51, 5.8, 31.97], [3.69, 1.71, 31.44], [0.2, 7.89, 31.39], [0.2, 3.77, 31.34], [3.0, 5.71, 31.28], [6.19, 1.69, 30.74], [4.5, 4.13, 30.25], [4.46, 7.37, 30.36], [1.41, 4.14, 29.44], [1.34, 7.45, 29.58], [3.1, 1.68, 29.23], [6.05, 5.98, 28.61], [3.23, 7.79, 28.58], [3.39, 3.77, 28.34], [0.86, 1.72, 28.61], [3.79, 5.8, 28.09], [5.27, 2.98, 27.43], [5.42, 0.11, 27.74]], "largest_force_eV_per_A": 0.037}, "notes_on_the_results": {"warnings": ["Alone, the slab of CaTa₄O₁₁ has rearranged, moving an atom of O by 2.0 Å. Its bare levels are that slab's, and the work is measured against it."]}, "run_times": ["structure search with the learned potential PET-MAD and D3 (300 atoms): 1,544 s on 16 vCPUs (AMD EPYC).", "r²SCAN+rVV10 potentials and edges of a bulk crystal in our DFT code (32 atoms): 14 s on 16 vCPUs (AMD EPYC).", "HSE06 band edges of a bulk crystal in our DFT code (32 atoms): 20 s on 60 vCPUs (AMD EPYC).", "r²SCAN+rVV10 potentials and edges of a bulk crystal in our DFT code (20 atoms): 13 s on 16 vCPUs (AMD EPYC).", "HSE06 band edges of a bulk crystal in our DFT code (20 atoms): 108 s on 60 vCPUs (AMD EPYC).", "r²SCAN+rVV10 relaxation of a slab in our DFT code, 2 runs (300 atoms): 3,156 to 4,841 s each on 60 vCPUs (Intel Xeon).", "r²SCAN+rVV10 single point of a slab in our DFT code (300 atoms): 1,629 s on 60 vCPUs (Intel Xeon).", "r²SCAN+rVV10 relaxation of a slab in our DFT code (160 atoms): 250 s on 16 vCPUs (AMD EPYC).", "r²SCAN+rVV10 single point of a slab in our DFT code (160 atoms): 159 s on 16 vCPUs (AMD EPYC).", "r²SCAN+rVV10 relaxation of a slab in our DFT code (140 atoms): 1,728 s on 16 vCPUs (AMD EPYC).", "r²SCAN+rVV10 single point of a slab in our DFT code (140 atoms): 511 s on 16 vCPUs (Intel Xeon)."]}